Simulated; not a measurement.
{"formula": "Sc3Ir3Ge2Si", "space_group": "P-62m", "property": "plasma frequency and Fermi velocity", "method": {"name": "r²SCAN", "program": "The DFT code and BoltzTraP2 26.3.1", "known_error": "In our tests on 28 metals, its plasma frequencies missed the measured ones by 13% in the median and were mostly too high, most of all in the magnets Fe and FeSn, at 1.7 and 2.6 times the measured."}, "notes": ["BoltzTraP2 interpolated the bands from 126 irreducible k-points. The sums over the Fermi surface are at 300 K, without spin–orbit coupling. The plasma frequency is Drude's, unscreened. All electrons are taken to have one mean free path λ, which isn't calculated. Correlations that make electrons heavier are left out."], "caution": "Some of these results are doubtful; see the notes after them.", "values": {"plasma_frequency_eV": 4.36, "rms_fermi_velocity_1e5_m_per_s": 6.82, "resistivity_times_mean_free_path_1e-16_ohm_m2": 18.9, "lowest_plasma_frequency_eV": 1.64, "highest_plasma_frequency_eV": 7.18, "resistivity_times_mean_free_path_along_best_axis_1e-16_ohm_m2": 7.31, "resistivity_times_mean_free_path_along_worst_axis_1e-16_ohm_m2": 90.1}, "structure": {"cell": {"a": 6.645, "c": 3.779}, "sites": [["Sc", "3f", 0.414, 0, 0], ["Ir", "3g", 0.7589, 0, 0.5], ["Ge", "2d", "1/3", "2/3", 0.5], ["Si", "1a", 0, 0, 0]], "relaxed_in": "r²SCAN", "starting_structure": "a guess, made by putting other elements into another crystal's structure, and relaxing or resizing it with learned potentials"}, "ground_state": {"method": "r²SCAN", "program": "dft", "energy_above_hull_meV_per_atom": 0, "magnetic_order": "none"}, "notes_on_the_results": {"notes": ["The plasma frequency is 1.64 eV in the ab plane and 7.18 along c, with a root mean square of 4.36. On their own k-mesh, these sums have 0.25 states per eV and atom at the Fermi level.", "The resistivity times λ is 90.1 × 10⁻¹⁶ Ω m² in the ab plane and 7.31 along c, with a harmonic mean of 18.9.", "Its free electrons move almost only along one direction. Such a metal often opens a gap by a Peierls distortion, which needs a larger cell or less symmetry than the relaxation allows."]}, "run_times": {"this_property": ["r²SCAN single point with band energies, 2 runs (9 atoms, 396 k-points): 19 s (bands at 56 k-points) and 27 s (bands at 126 k-points) on 4 vCPUs (AMD EPYC).", "r²SCAN single point with band energies (9 atoms, 396 k-points, bands at 320 k-points): 17 s on 16 vCPUs (AMD EPYC).", "BoltzTraP2, band interpolation and Boltzmann transport, 2 runs (9 atoms, 5 bands): 4 s (56 irreducible k-points) and 4 s (126 irreducible k-points) on 4 vCPUs (Intel Xeon).", "Together these used 8.1 vCPU-minutes."]}}